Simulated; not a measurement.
{"formula": "Ba3Ga3As5", "space_group": "R-3c", "property": "Bader charges", "method": {"name": "r²SCAN+rVV10, with Bader's analysis of the density", "program": "our DFT code", "known_error": "In our tests on over 100 crystals, our DFT code's and VASP's mean charges of an element differed by 0.01 e in the median, and by about 0.3 e at most, in perchlorates, where our DFT code's match a calculation with all the electrons."}, "notes": ["Sites are numbered by element in the order of the structure's list, and are given only where an element's atoms differ by 0.05 e or more.", "A Bader charge is not an oxidation state: in a salt it's usually smaller, and in an alloy it also counts how the atoms share the space.", "Our own script averages the atoms' charges, and gives any maximum of the density on a bond between two like atoms of a non-metal or metalloid to those atoms.", "The remaining notes are on the crystal's structure and ground state.", "The gap in r²SCAN+rVV10 is typically 20 to 30% too narrow, by our tests."], "structure": {"cell": {"a": 14.983, "c": 29.565}, "sites": [["Ba", "6a", 0, 0, 0.25], ["Ba", "12c", 0, 0, 0.1025], ["Ba", "36f", 0.0245, 0.4664, 0.3296], ["Ga", "18e", 0.2721, 0, 0.25], ["Ga", "36f", 0.0353, 0.4747, 0.0496], ["As", "18e", 0.6211, 0, 0.25], ["As", "36f", 0.0386, 0.2218, 0.9314], ["As", "36f", 0.0658, 0.1997, 0.3111]], "relaxed_in": "r²SCAN+rVV10", "starting_structure": "a guess, made by putting other elements into another crystal's structure, and relaxing or resizing it with learned potentials"}, "values": {"mean_charges_e": {"Ba": 1.38, "Ga": 0.62, "As": -1.2}, "charges_of_unlike_sites_e": {"Ba1": 1.33, "Ba2": 1.4, "Ba3": 1.38, "As1": -1.16, "As2": -1.26, "As3": -1.17}, "mean_basin_volumes_Å3": {"Ba": 29.1, "Ga": 16.4, "As": 36.1}}, "ground_state": {"method": "r²SCAN+rVV10", "program": "our DFT code", "energy_above_hull_meV_per_atom": 10, "magnetic_order": "none"}, "run_times": {"this_property": ["Our DFT code, r²SCAN+rVV10 single point with Bader charges (66 atoms, 3×3×3 k-mesh): 2.1 min on 16 vCPUs (Intel Xeon)."]}}